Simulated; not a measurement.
{"reaction": "Al(N(CH3)2)3 + O → Al(CH3NCH2)(N(CH3)2)2 + OH", "what": "Abstraction in the gas: O takes H from C.", "about": "One reaction of two uncharged molecules in the gas. The first is a precursor for atomic layer or chemical vapour deposition, a fragment of one or the product of its earlier exchanges, and the other a co-reactant, etchant, by-product or radical that it may meet. Such reactions run where doses overlap, and are only analogues of those on a surface. The reaction was listed by rule, so the same pair may react faster in another way, and its molecules may never have been made. Each is taken as a monomer, though some, such as BH3 and many of Al's, dimerise. Formulas show which atoms are joined, and no multiple bonds.", "method": {"program": "PySCF 2.15.1, in Gaussian basis sets with density fitting. Elements beyond Kr have scalar-relativistic core potentials, and lighter ones no relativity.", "search": "The learned potential OrbMol-v2 searched each molecule's shapes, conformers and spins. It sought the path from random guesses with the bonds half made, and by drawing the free molecules together, and followed each saddle down on both sides. Isomers of one complex are taken to interconvert freely.", "structures": "The lowest few forms of each molecule and the lowest path's saddles were relaxed in ωB97X-D3(BJ), in def2-TZVP with def2-SVP on C and H. So were that path's intermediates, and the reactants' complex and the deepest one where the potential binds them by over 34 kJ/mol, in one whole spin. That functional also gave the harmonic vibrations (by finite differences), the dipoles, the Mayer bond orders and the Hirshfeld charges, whose free atoms are spherical, spin-restricted Hartree–Fock ones.", "energies": "Single points on those structures in def2-TZVPD, with no counterpoise correction. ωB97M-V is the main method, and each molecule has the spin that is lowest in it. Open shells are unrestricted, and so is a singlet saddle, pair's complex or molecule with a partly filled d shell, where ωB97X-D3(BJ) finds that lower. Those states were tested for stability only in that functional, from which the others start. The d⁰ molecules of Cr, Ru and Os were tested too, unless a doubt says otherwise, but are taken as open shells only where all four functionals prefer that by 8 kJ/mol or more, since exact exchange favours it. Other singlet molecules are restricted and untested. r²SCAN has no exact exchange, and usually puts barriers too low. Spin–orbit coupling is left out, but for the levels of free O, OH and halogen atoms, which are from separate first-order PBE0 runs in our DFT code.", "thermal_terms": "Ideal gases at 1 bar, of rigid rotors with unscaled harmonic vibrations, each in one conformer. The entropy of modes under about 100 cm⁻¹ is damped by Grimme's formula. All the methods share these terms.", "rates": "Transition-state theory from the free reactants over each saddle, with Eckart's tunnelling. That is in series with their meeting, as hard spheres 5 Å across, and with the products' parting, by detailed balance with such a meeting (or for a single product, with its falling apart at kT/h). They're forward rates, in the limit of high pressure, with any complex in a steady state. An error of 10 kJ/mol changes one eightfold at 300 °C. The shared entropies' error can be tenfold too, and isn't in the spread."}, "known_errors": ["Against measurements on small molecules, ωB97M-V missed three of our five marks. Its reaction enthalpies are off by 7 kJ/mol on average (8%) in 27 cases with no transition metal, which passed, and by 20 (24%) in 14 with one, which missed. Its 16 rates of abstraction are off threefold on average, which passed. Its 12 other rates are off twentyfold, and their changes between like cases by 106%, which missed. The worst are its only two of transition metals: Ti(NMe2)4 with NH3 is ten million times too slow, for no known reason, and Fe(CO)4 with H2, which changes spin, 20,000 times too fast. Its 20 activation energies are off by 7 kJ/mol (42%), which missed. In that order CCSD(T), which lacks that Ti case, is off by 6%, 16%, elevenfold, eightfold and 21%. Four more cases have no calculated rate. Nearly all the rates are of silanes and germanes, and none is of Mo, W, Ru, Rh or Ir, nor of an exchange between centres, a silylation, an addition to an oxo or a transfer of O.", "In 47 random cases with a rate, most of them small, a separate search from other random starts gave one over ten times higher in 1 (2%), by 300,000 times, and over ten times lower in 2.", "DFT refines only the potential's lowest saddle for a stage, unless that fails. "], "molecules": {"Al(N(CH3)2)3": {"spin": "singlet", "reacting_bonds": ["C–H 1.11 Å, order 0.95"], "charges_e": ["Al +0.58", "C -0.07"], "dipole_D": 0.0, "symmetry_number": 6}, "O": {"spin": "triplet", "dipole_D": 0.0, "symmetry_number": 1}, "Al(CH3NCH2)(N(CH3)2)2": {"spin": "doublet", "charges_e": ["Al +0.59"], "dipole_D": 1.13, "symmetry_number": 1}, "OH": {"spin": "doublet", "reacting_bonds": ["O–H 0.98 Å, order 0.99"], "charges_e": ["O -0.17"], "dipole_D": 1.75, "symmetry_number": 1}}, "reaction_enthalpy_at_298_K_kJ_mol": {"ωB97M-V": -52.9, "PW6B95-D3(BJ)": -54.5, "PBE0-D3(BJ)": -58.5, "r²SCAN-D4": -74.3, "range": "21.4 kJ/mol, 36% of their mean size", "signs": "agree"}, "of_which_zero_point_kJ_mol": -14.5, "reaction_entropy_at_298_K_J_mol_K": 45.1, "ωB97M-V_reaction_free_energy_at_1_bar_kJ_mol": {"100 °C": -69.9, "200 °C": -74.8, "300 °C": -79.9, "400 °C": -85.1}, "paths": [{"whole_spin": "triplet", "tries": 224, "path": "The lowest found. A lower one may exist.", "stages": [{"saddle_between": "the reactants' complex and the products' complex, by descents on the potential, whose saddle is like this one", "imaginary_mode_cm-1": "1470i", "enthalpy_over_the_free_reactants_at_298_K_kJ_mol": {"ωB97M-V": -163.6, "PW6B95-D3(BJ)": -196.6, "PBE0-D3(BJ)": -202.3, "r²SCAN-D4": -250.7, "range": "87.1 kJ/mol, 43% of their mean size", "signs": "agree"}, "of_which_zero_point_kJ_mol": -14.1, "entropy_at_298_K_J_mol_K": -115.8, "parting": ["C–H 1.25 Å, order 0.65"], "forming": ["O–H 1.34 Å, order 0.32"], "other_bonds_between_the_two": ["Al–O 1.75 Å, order 1.13"], "charge_on_the_first_reactants_atoms_e": 0.39, "spin_on_them": 1.44, "structure_Å": "Al 0.00 0.00 0.00; C -1.06 -2.05 1.75; H -2.09 -2.38 2.01; H -0.40 -2.94 1.86; H -0.75 -1.28 2.47; N -1.02 -1.52 0.41; C -1.45 -2.45 -0.61; H -0.82 -3.36 -0.63; H -1.43 -1.97 -1.60; H -2.49 -2.78 -0.41; C 1.78 -2.03 -1.15; H 1.49 -3.07 -0.92; H 1.25 -1.72 -2.06; H 2.86 -2.03 -1.37; N 1.48 -1.13 -0.06; C 2.17 -1.47 1.17; H 1.92 -0.74 1.95; H 3.26 -1.46 1.02; H 1.90 -2.49 1.53; C -0.65 2.29 -0.85; H -1.70 2.63 -0.73; H -0.30 2.13 0.35; H -0.01 3.09 -1.27; N -0.46 1.00 -1.43; C -0.28 0.97 -2.86; H -1.19 1.29 -3.41; H 0.54 1.63 -3.19; H -0.04 -0.05 -3.20; O 0.02 1.21 1.26"}], "lowest_complexes_found": [{"what": "the products' complex", "enthalpy_over_the_free_reactants_at_298_K_kJ_mol": {"ωB97M-V": -339.4, "PW6B95-D3(BJ)": -361.4, "PBE0-D3(BJ)": -361.9, "r²SCAN-D4": -403.4, "range": "64.0 kJ/mol, 17% of their mean size", "signs": "agree"}, "entropy_at_298_K_J_mol_K": -99.8, "parting": ["C–H 4.02 Å, order 0.00"], "forming": ["O–H 0.96 Å, order 0.94"], "other_bonds_between_the_two": ["Al–O 1.72 Å, order 1.18"], "charge_on_the_first_reactants_atoms_e": 0.43, "spin_on_them": 1.99}, {"what": "the reactants' complex", "enthalpy_over_the_free_reactants_at_298_K_kJ_mol": {"ωB97M-V": -207.9, "PW6B95-D3(BJ)": -232.8, "PBE0-D3(BJ)": -233.2, "r²SCAN-D4": -278.0, "range": "70.1 kJ/mol, 29% of their mean size", "signs": "agree"}, "entropy_at_298_K_J_mol_K": -111.4, "parting": ["C–H 1.10 Å, order 0.94"], "forming": ["O–H 2.64 Å, order 0.00"], "other_bonds_between_the_two": ["Al–O 1.77 Å, order 1.08"], "charge_on_the_first_reactants_atoms_e": 0.32, "spin_on_them": 1.09}]}], "rates": {"°C": [100, 200, 300, 400], "log10_rate_constant_cm3_per_molecule_and_s": {"ωB97M-V": [-9.2, -9.2, -9.1, -9.1], "PW6B95-D3(BJ)": [-9.2, -9.2, -9.1, -9.1], "PBE0-D3(BJ)": [-9.2, -9.2, -9.1, -9.1], "r²SCAN-D4": [-9.2, -9.2, -9.1, -9.1], "range": [0.0, 0.0, 0.0, 0.0]}, "ωB97M-V_log10_chance_per_collision": [0.0, 0.0, 0.0, 0.0], "ωB97M-V_limited_at_300_°C_by": "the reactants' meeting, so this is only a ceiling, and the need to line up can make the real rate far lower", "ωB97M-V_tunnelling_factor_at_the_highest_saddle": [1.0, 1.0, 1.0, 1.0]}, "doubts": ["Some of these results are doubtful; see the notes after them."], "notes_on_the_results": {"doubts": ["Its highest saddle lies below the free reactants in electronic energy, where transition-state theory overstates the rate. No barrier was sought on the way into the complex before it.", "At 100 °C and 1 bar a complex's free energy in ωB97M-V is 232 kJ/mol under both the free reactants' and the products'. So once collisions have cooled it the pair can be held there, and the products may come far more slowly than this rate, which counts only free reactants."]}, "run_times": ["search over shapes, conformers and spins, with the learned potential OrbMol-v2, 2 runs (27 to 28 atoms): 93 to 123 s each on 16 vCPUs (AMD EPYC).", "ωB97X-D3(BJ) relaxations and vibrations, and single points in four functionals, in PySCF (28 atoms): 1,302 s on 16 vCPUs (AMD EPYC).", "ωB97X-D3(BJ) relaxations and vibrations, and single points in four functionals, in PySCF, 2 runs (1 to 2 atoms): 5 to 7 s each on 4 vCPUs (AMD EPYC).", "ωB97X-D3(BJ) relaxations and vibrations, and single points in four functionals, in PySCF (27 atoms): 4,614 s on 8 vCPUs (AMD EPYC).", "search over shapes, conformers and spins, with the learned potential OrbMol-v2 (2 atoms): 9 s on 4 vCPUs (Intel Xeon).", "search for a reaction's path, with the learned potential OrbMol-v2, 2 runs (29 atoms): 1,843 to 2,236 s each on 16 vCPUs (AMD EPYC).", "ωB97X-D3(BJ) saddle search and vibrations, and single points in four functionals, in PySCF (29 atoms): 3,877 s on 16 vCPUs (AMD EPYC).", "ωB97X-D3(BJ) relaxation of a complex, its vibrations, and single points in four functionals, in PySCF, 2 runs (29 atoms): 2,946 to 3,304 s each on 16 vCPUs (AMD EPYC)."]}